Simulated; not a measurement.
{"formula": "At2Cl", "space_group": "C2", "property": "effective masses", "method": {"name": "r²SCAN+rVV10 without spin–orbit coupling or phonons, as the bare bands' conductivity masses, averaged over each edge's carriers at 300 K", "program": "The DFT code and BoltzTraP2 26.3.1"}, "notes": ["A carrier's mass is the harmonic mean over directions.", "The distance to the next band is the least at one k-point, among the states within 0.1 eV of the edge.", "Spin–orbit coupling on its heavy atoms can change the masses markedly.", "Coordinates of k are in the reciprocal axes of the conventional cell.", "The remaining notes are on the crystal's structure and ground state.", "Nearly all the compounds of At from which the hull is built are copies of like elements' compounds, so a missing competing phase is likelier than usual.", "Spin–orbit coupling, left out unless a result names it, is strong in At. In our r²SCAN tests it raised four astatides' formation energies by 0.2 eV per At atom, lowered KAtF₄'s by as much, and narrowed the astatides' gaps by up to 0.9 eV.", "The gap in r²SCAN+rVV10 is typically 20 to 30% too narrow, by our tests.", "With spin–orbit coupling a gap in r²SCAN+rVV10 is usually too narrow, so it needn't be nearer the real one than the gap without."], "caution": "Some of these results are doubtful; see the notes after them.", "values": {"electron_mass_mₑ": 1.0, "electron_masses_by_direction_mₑ": {"at 5° from c": 0.71, "along b": 0.74, "at 5° from the normal to the bc plane": 6.3}, "electron_density_of_states_mass_mₑ": 1.5, "effective_density_of_conduction_states_at_300_K_per_cm3": 4.7e+19, "conduction_bottom_at": "Γ", "distance_to_the_next_conduction_band_eV": 0.21, "hole_mass_mₑ": 2.0, "hole_masses_by_direction_mₑ": {"at 2° from c": 1.4, "along b": 1.5, "at 2° from the normal to the bc plane": 11}, "hole_density_of_states_mass_mₑ": 6.7, "effective_density_of_valence_states_at_300_K_per_cm3": 4.4e+20, "valence_top_at": "near k = (0.35, 0.5, −0.43)", "distance_to_the_next_valence_band_eV": 0.01}, "structure": {"cell": {"a": 7.159, "b": 5.36, "c": 12.743, "beta": 102.45}, "sites": [["At", "2a", 0, 0, 0], ["At", "2b", 0, 0.2784, 0.5], ["At", "4c", 0.0739, 0.6235, 0.1796], ["Cl", "4c", 0.1604, 0.2552, 0.3324]], "relaxed_in": "r²SCAN+rVV10", "starting_structure": "a guess, made by putting other elements into another crystal's structure, with its cell estimated from like compounds, by learned potentials and a fit to DFT's volumes"}, "ground_state": {"method": "r²SCAN+rVV10", "program": "dft", "energy_above_hull_meV_per_atom": 16, "magnetic_order": "none"}, "notes_on_the_results": {"notes": ["With spin–orbit coupling the conduction bottom is at a point near k = (0.78, 0, −0.03), so the electrons' masses may differ from these.", "The remaining notes are on the crystal's structure and ground state.", "The crystal's relaxation moved far from the starting structure."], "on_the_method": {"known_error": "Spin–orbit coupling takes much of this crystal's gap, so these masses can be far off, which our tests don't cover."}}, "run_times": {"this_property": ["r²SCAN+rVV10 single point with band energies, 2 runs (6 atoms, 48 k-points): 23 s (bands at 1 k-point) and 52 s (bands at 70 k-points) on 4 vCPUs (Intel Xeon).", "r²SCAN+rVV10 single point with band energies, 4 runs (6 atoms, 48 k-points): from 34 s to 55 s (both of those: bands at 320 k-points) on 16 vCPUs, summing to 2.7 min.", "BoltzTraP2, band interpolation and Boltzmann transport (6 atoms, 6 bands, 580 irreducible k-points): 7 s on 4 vCPUs (AMD EPYC).", "Together these used 49 vCPU-minutes."]}}